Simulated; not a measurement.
{"material": "Ia-3 In₂O₃(110) on P2₁3 RuGe(110)", "family": "junctions of semiconductors and insulators", "design": {"substrate": "RuGe", "film": "In2O3", "fit": 1}, "method": "One abrupt interface between two stoichiometric slabs in vacuum, at 0 K, with the film strained to the substrate. Indices are on the axes of each space group's standard setting. Each crystal was relaxed beforehand in r²SCAN+rVV10 in VASP. The learned potential PET-MAD ranked its faces and endings, and with D3 chose the arrangement, and but for magnetic metals and some other magnets set the film's thinning and inner displacements and each slab's far face, which DFT holds as they are. r²SCAN+rVV10 in our DFT code (PAW, 480 eV, dipole correction) relaxed up to 6 Å on each side of the interface, and the same atoms of each slab alone, for up to three pairs of endings. The values are those of the pair with the highest work of separation less the cost of its two cuts, which is the potential's less what the bare slabs gain in DFT. Band edges are those of the unstrained bulk crystals in HSE06, plus any spin–orbit shift from r²SCAN in VASP, lined up by the atoms' potentials in each slab's middle, and followed to the interface along any field there.", "check_against_measurements": {"summary": "The valence offsets were compared with published measurements on 103 pairs, whatever face was measured, and the conduction offsets on 40, many of them derived from measured gaps. They were 0.91 and 0.93 eV off (root mean square). Half of the valence offsets were within 0.38 eV, but 19 missed by over 1 eV, and the worst by 3.9 eV. Sorted afterwards, those with a face that is said to be made neutral by a partly filled plane, or with a warning of a field, did no better than predicting no change, and those with a gap of over 6 eV were about 1.2 eV off. The work and the dipole are unchecked. About a fifth of the library was added after this comparison: most of its magnets, ordered alloys and semimetals, every crystal of over 24 atoms, and those with Pr, Nd or a noble gas.", "properties": {"valence offset": {"bar": "missed, with a mean error in a change of 0.92 eV, against a bar of 0.35 and 1.76 for predicting no change", "least_change_taken_as_resolved": "0.95 eV"}, "conduction offset": {"bar": "missed, with a mean error in a change of 0.70 eV, against a bar of 0.35 and 1.42 for predicting no change", "least_change_taken_as_resolved": "0.95 eV"}}}, "warnings": ["Only those faces of In₂O₃ that have small cells were tried, so it may have one of lower energy.", "Nothing tests how far the two crystals would react in time, or whether this interface could be grown. Other faces, endings or oxygen contents can give very different values."], "caution": "Some of these results are doubtful; see the notes after them.", "substrate": {"formula": "RuGe", "space_group": "P2_13", "lattice_lengths_A": [4.843, 4.843, 4.843], "face": "(110)", "cells_in_the_ending": 1, "outer_planes_before_relaxing": "Ge, RuGe at 0.6 Å, Ru₂ at 1.4 Å, RuGe at 2.3 Å", "on_the_relaxed_bare_face": "each element's outermost atom lies at a depth of 0.0 Å for Ge and 0.7 Å for Ru", "hse06_gap_eV": 0.55, "r2scan_rvv10_gap_without_spin_orbit_coupling_eV": 0.19, "spin_orbit_coupling_included": true, "bare_ionisation_energy_eV": 5.29, "bare_electron_affinity_eV": 4.74}, "film": {"formula": "In2O3", "space_group": "Ia-3", "lattice_lengths_A": [10.15, 10.15, 10.15], "face": "(110)", "cells_in_the_ending": 1, "outer_planes_before_relaxing": "In₃O₃, InO₃ at 0.4 Å, InO₃ at 1.8 Å, In₃O₂ at 2.1 Å", "on_the_relaxed_bare_face": "each element's outermost atom lies at a depth of 0.0 Å for O and 0.3 Å for In", "note": "The lattice lengths are the unstrained crystal's, and the bare levels the strained film's.", "hse06_gap_eV": 2.6, "r2scan_rvv10_gap_without_spin_orbit_coupling_eV": 1.61, "spin_orbit_coupling_included": true, "bare_ionisation_energy_eV": 7.2, "bare_electron_affinity_eV": 4.6}, "fit": "1 cell of In₂O₃(110) on 2 of RuGe(110), with [1-11] along [1-11], in 66.3 Å² and 232 atoms; the film is strained by −4.6% and −4.6% in the plane and +5.1% along its normal", "values": {"valence_offset_eV": -2.83, "conduction_offset_eV": -0.78, "work_of_separation_J_per_m2": 1.82, "shortest_distance_across_A": 1.8, "interface_dipole_eV": -0.93, "alignment": "a broken gap (type III), with the lower conduction edge in In₂O₃ and the higher valence edge in RuGe"}, "standard_errors": {"work_of_separation_J_per_m2": 0.01, "valence_offset_eV": 0.2, "conduction_offset_eV": 0.2, "interface_dipole_eV": 0.2}, "definitions": {"valence_offset_eV": "The film's valence edge less the substrate's.", "conduction_offset_eV": "The film's conduction edge less the substrate's.", "work_of_separation_J_per_m2": "The energy to part the interface into two relaxed slabs, with the film still strained.", "shortest_distance_across_A": "The shortest distance between an atom of the substrate and one of the film.", "interface_dipole_eV": "How far joining raises the film's levels against the substrate's, from where a common vacuum level puts them.", "standard_errors": "Rough allowances for tied endings, a field in a slab, charge in r²SCAN's bands or a semimetal's gap on the k-mesh. They aren't statistical, and leave out the method's own error."}, "search": ["the learned potential PET-MAD, with D3's dispersion, relaxed 64 placings of 2 pairs of endings, and has a work of separation of 1.85 J/m² for this one", "RuGe ends, before relaxing and in one cell of its face, in Ge, RuGe at 0.6 Å, Ru₂ at 1.4 Å, RuGe at 2.3 Å", "In₂O₃ ends, before relaxing and in one cell of its face, in In₃O₃, InO₃ at 0.4 Å, InO₃ at 1.8 Å, In₃O₂ at 2.1 Å"], "other_endings": ["in the same DFT with In₂O₃ ending in InO₃, In₃O₂ at 0.4 Å, O at 0.6 Å, In₃O₃ at 2.0 Å, which ranks 0.02 J/m² behind: valence offset −2.83 eV, conduction offset −0.78 eV, dipole −0.87 eV and work of separation 1.80 J/m², with a bare ionisation energy of 7.25 eV for In₂O₃ and O–Ge nearest across (its joined cell's furthest atom, of In, moved 0.51 Å; less sure, for a field in a slab, charge in r²SCAN's own bands and states deep in a bare slab's gap)", "another pair of endings ties with the first, in this ranking or in the potential's alone, so its values could have come first"], "bonding": "shortest distance across 1.80 Å (O–Ge, the film's atom first); contacts within 1.17 times their covalent radii and 0.7 Å of both atoms' shortest: O–Ge 6.0 per nm² at 1.80–2.00 Å, In–Ru 9.0 per nm² at 2.57–3.32 Å, In–Ge 1.5 per nm² at 3.03 Å", "structure": {"cell_A": [[4.843, 6.849, 0.0], [-4.843, 6.849, 0.0], [0.0, 0.0, 60.48]], "symbols": "Ge Ru Ge Ru Ru Ru Ge Ge Ge Ru Ge Ru Ru Ru Ge Ge Ge Ru Ge Ru Ru Ru Ge Ge Ge Ru Ge Ru Ru Ru Ge Ge Ge Ru Ge Ru Ru Ru Ge Ge Ge Ru Ge Ru Ru Ru Ge Ge Ge Ru Ge Ru Ru Ru Ge Ge Ge Ru Ge Ru Ru Ru Ge Ge Ge Ru Ge Ru Ru Ru Ge Ge Ge Ru Ge Ru Ru Ru Ge Ge Ge Ru Ge Ru Ru Ru Ge Ge Ge Ru Ge Ru Ru Ru Ge Ge Ge Ru Ge Ru Ru Ru Ge Ge Ge Ru Ge Ru Ru Ru Ge Ge O O In O In In O In O O In O O O In In O O O In O O In O In In O In O O In O O O In In O O O In O O In O In In O In O O In O O O In In O O O In O O In O In In O In O O In O O O In In O O O In O O In O In In O In O O In O O O In In O O O In O O In O In In O In O O In O O O In In O O O In", "substrate_atoms": 112, "positions_from_the_learned_potential_A": [[-3.1, 7.01, 7.31], [-0.63, 7.66, 7.94], [0.67, 2.88, 7.92], [-1.8, 10.14, 8.7], [0.72, 5.17, 8.77], [-3.02, 7.74, 9.65], [3.23, 5.68, 9.31], [-0.76, 8.5, 10.22], [1.64, 3.45, 10.67], [-0.65, 11.12, 11.27], [0.79, 6.21, 11.27], [-1.8, 6.84, 12.14], [0.63, 1.71, 12.19], [1.8, 4.3, 12.99], [-1.63, 9.15, 12.99], [-0.79, 11.99, 13.59], [-3.21, 6.85, 14.11], [-0.62, 7.68, 14.71], [0.79, 2.83, 14.71], [-1.8, 10.27, 15.54], [0.62, 5.14, 15.58], [-3.04, 7.73, 16.42], [3.21, 5.73, 16.42], [-0.79, 8.56, 17.01], [1.63, 3.42, 17.54], [-0.62, 11.11, 18.13], [0.79, 6.26, 18.13], [-1.8, 6.85, 18.97], [0.62, 1.71, 19.01], [1.8, 4.3, 19.84], [-1.63, 9.15, 19.84], [-0.79, 11.99, 20.44], [-3.21, 6.85, 20.96], [-0.62, 7.68, 21.56], [0.79, 2.83, 21.56], [-1.8, 10.27, 22.39], [0.62, 5.14, 22.43], [-3.04, 7.73, 23.27], [3.21, 5.73, 23.27], [-0.79, 8.56, 23.86], [1.63, 3.42, 24.39], [-0.62, 11.11, 24.98], [0.79, 6.26, 24.98], [-1.74, 6.84, 25.82], [0.61, 1.72, 25.86], [1.76, 4.31, 26.72], [-1.65, 9.15, 26.76], [-0.82, 11.94, 27.3], [-3.33, 6.77, 27.58], [-0.56, 7.75, 28.53], [0.76, 2.93, 28.55], [-1.81, 10.27, 29.3], [0.64, 5.22, 29.42], [-3.01, 7.73, 29.7], [3.2, 5.73, 30.0], [-0.93, 8.68, 30.83], [1.74, 7.01, 7.31], [4.22, 7.66, 7.94], [0.67, 9.73, 7.92], [-1.8, 3.3, 8.7], [0.72, 12.02, 8.77], [1.83, 7.74, 9.65], [-1.61, 5.68, 9.31], [-0.76, 1.66, 10.22], [1.64, 10.3, 10.67], [-0.65, 4.27, 11.27], [-4.05, 6.21, 11.27], [3.04, 6.84, 12.14], [0.63, 8.56, 12.19], [-3.04, 4.3, 12.99], [-1.63, 2.3, 12.99], [-0.79, 5.14, 13.59], [1.63, 6.85, 14.11], [4.22, 7.68, 14.71], [0.79, 9.68, 14.71], [-1.8, 3.42, 15.54], [0.62, 11.99, 15.58], [1.8, 7.73, 16.42], [-1.63, 5.73, 16.42], [-0.79, 1.71, 17.01], [1.63, 10.27, 17.54], [-0.62, 4.26, 18.13], [-4.05, 6.26, 18.13], [3.04, 6.85, 18.97], [0.62, 8.56, 19.01], [-3.04, 4.3, 19.84], [3.21, 9.15, 19.84], [-0.79, 5.14, 20.44], [1.63, 6.85, 20.96], [4.22, 7.68, 21.56], [0.79, 9.68, 21.56], [-1.8, 3.42, 22.39], [0.62, 11.99, 22.43], [1.8, 7.73, 23.27], [-1.63, 5.73, 23.27], [-0.79, 1.71, 23.86], [1.63, 10.27, 24.39], [-0.62, 4.26, 24.98], [-4.05, 6.26, 24.98], [3.05, 6.85, 25.82], [0.61, 8.58, 25.87], [1.77, 11.18, 26.66], [3.18, 9.18, 26.68], [-0.78, 5.11, 27.35], [1.56, 6.77, 27.72], [-0.62, 0.89, 28.38], [0.75, 9.77, 28.5], [-1.84, 3.49, 29.21], [0.63, 12.1, 29.26], [1.89, 7.76, 29.91], [-1.65, 5.75, 30.13], [-0.86, 1.87, 30.59], [-1.91, 6.77, 53.17], [-2.07, 3.51, 53.11], [-0.71, 1.98, 52.93], [-1.34, 10.16, 53.12], [-0.72, 12.0, 52.77], [-0.62, 5.18, 52.77], [-4.74, 6.98, 53.04], [-0.61, 8.34, 52.58], [0.82, 6.79, 52.64], [0.66, 3.51, 52.62], [-3.1, 6.68, 51.38], [2.79, 5.36, 51.13], [3.33, 8.45, 51.03], [0.61, 11.75, 51.13], [2.14, 10.3, 50.99], [1.99, 3.44, 51.02], [0.58, 8.92, 50.81], [-1.52, 5.23, 50.8], [-2.04, 8.39, 50.87], [1.69, 7.07, 50.7], [0.59, 3.38, 49.44], [-4.04, 7.01, 49.38], [-0.59, 12.21, 49.36], [0.24, 6.73, 49.15], [-0.68, 1.72, 49.06], [-0.69, 8.59, 49.1], [-1.62, 10.46, 49.05], [-0.76, 4.95, 48.82], [-2.15, 3.31, 48.84], [2.89, 6.9, 48.77], [1.75, 3.24, 47.5], [0.66, 8.82, 47.37], [0.16, 11.93, 47.36], [-1.94, 8.27, 47.35], [-3.49, 6.87, 47.22], [1.47, 6.88, 47.22], [-1.94, 5.47, 47.08], [0.15, 1.82, 47.08], [0.66, 4.94, 47.06], [1.76, 10.5, 46.94], [2.89, 6.81, 45.67], [-2.15, 10.43, 45.59], [-0.75, 8.79, 45.6], [-1.62, 3.3, 45.39], [-0.68, 5.16, 45.33], [-0.68, 12.01, 45.33], [0.26, 7.03, 45.28], [-0.61, 1.53, 45.07], [-4.06, 6.74, 45.08], [0.59, 10.36, 45.0], [1.72, 6.67, 43.73], [-2.02, 5.39, 43.6], [-1.52, 8.51, 43.58], [0.58, 4.85, 43.58], [2.13, 3.45, 43.45], [2.02, 10.29, 43.45], [0.58, 2.05, 43.31], [3.32, 5.24, 43.31], [2.82, 8.35, 43.29], [-3.11, 7.08, 43.17], [0.59, 10.24, 41.89], [0.78, 7.01, 41.81], [-0.61, 5.36, 41.83], [-4.58, 6.72, 41.62], [-0.68, 8.58, 41.56], [-0.68, 1.74, 41.56], [-1.62, 3.6, 41.5], [-0.75, 11.81, 41.3], [-2.14, 10.16, 41.31], [-1.95, 6.93, 41.23], [1.75, 10.09, 39.95], [0.66, 1.97, 39.83], [0.16, 5.08, 39.81], [2.9, 8.27, 39.81], [1.35, 6.87, 39.68], [-3.38, 6.88, 39.68], [2.9, 5.47, 39.54], [0.15, 8.66, 39.54], [0.66, 11.78, 39.52], [1.76, 3.65, 39.4], [-1.95, 6.81, 38.12], [-2.15, 3.58, 38.04], [-0.75, 1.94, 38.05], [-1.62, 10.15, 37.85], [-0.68, 12.01, 37.79], [-0.68, 5.16, 37.79], [-4.59, 7.03, 37.73], [-0.61, 8.38, 37.52], [0.79, 6.74, 37.54], [0.59, 3.51, 37.46], [-3.11, 6.66, 36.22], [2.85, 5.38, 36.05], [3.32, 8.52, 36.05], [0.6, 11.69, 36.06], [2.14, 10.3, 35.91], [2.0, 3.46, 35.91], [0.6, 8.88, 35.74], [-1.5, 5.24, 35.72], [-2.03, 8.36, 35.77], [1.74, 7.06, 35.66], [0.64, 3.44, 34.26], [-4.04, 7.03, 34.29], [-0.56, 12.17, 34.33], [0.3, 6.71, 34.03], [-0.64, 1.77, 34.13], [-0.71, 8.56, 34.09], [-1.62, 10.44, 33.96], [-0.76, 4.93, 33.72], [-2.18, 3.26, 33.68], [2.96, 6.93, 33.75], [1.9, 3.36, 32.27], [0.45, 8.76, 32.08], [0.23, 11.82, 32.38], [-2.01, 8.26, 32.41], [-3.61, 6.78, 32.17], [1.54, 6.8, 32.26], [-1.87, 5.54, 32.04], [0.13, 1.86, 32.07], [0.69, 4.93, 31.75], [1.74, 10.48, 31.72]], "relaxed_positions_A": [[-3.1, 7.01, 7.31], [-0.63, 7.66, 7.94], [0.67, 2.88, 7.92], [-1.8, 10.14, 8.7], [0.72, 5.17, 8.77], [-3.02, 7.74, 9.65], [3.23, 5.68, 9.31], [-0.76, 8.5, 10.22], [1.64, 3.45, 10.67], [-0.65, 11.12, 11.27], [0.79, 6.21, 11.27], [-1.8, 6.84, 12.14], [0.63, 1.71, 12.19], [1.8, 4.3, 12.99], [-1.63, 9.15, 12.99], [-0.79, 11.99, 13.59], [-3.21, 6.85, 14.11], [-0.62, 7.68, 14.71], [0.79, 2.83, 14.71], [-1.8, 10.27, 15.54], [0.62, 5.14, 15.58], [-3.04, 7.73, 16.42], [3.21, 5.73, 16.42], [-0.79, 8.56, 17.01], [1.63, 3.42, 17.54], [-0.62, 11.11, 18.13], [0.79, 6.26, 18.13], [-1.8, 6.85, 18.97], [0.62, 1.71, 19.01], [1.8, 4.3, 19.84], [-1.63, 9.15, 19.84], [-0.79, 11.99, 20.44], [-3.21, 6.85, 20.96], [-0.62, 7.68, 21.56], [0.79, 2.83, 21.56], [-1.8, 10.27, 22.39], [0.62, 5.14, 22.43], [-3.04, 7.73, 23.27], [3.21, 5.73, 23.27], [-0.79, 8.56, 23.86], [1.63, 3.42, 24.39], [-0.62, 11.11, 24.98], [0.79, 6.26, 24.98], [-1.75, 6.85, 25.8], [0.62, 1.72, 25.84], [1.78, 4.3, 26.7], [-1.62, 9.16, 26.78], [-0.81, 11.96, 27.3], [-3.31, 6.83, 27.6], [-0.5, 7.76, 28.51], [0.8, 2.93, 28.59], [-1.75, 10.29, 29.3], [0.66, 5.23, 29.37], [-2.93, 7.74, 29.71], [3.22, 5.73, 30.01], [-0.92, 8.66, 30.84], [1.74, 7.01, 7.31], [4.22, 7.66, 7.94], [0.67, 9.73, 7.92], [-1.8, 3.3, 8.7], [0.72, 12.02, 8.77], [1.83, 7.74, 9.65], [-1.61, 5.68, 9.31], [-0.76, 1.66, 10.22], [1.64, 10.3, 10.67], [-0.65, 4.27, 11.27], [-4.05, 6.21, 11.27], [3.04, 6.84, 12.14], [0.63, 8.56, 12.19], [-3.04, 4.3, 12.99], [-1.63, 2.3, 12.99], [-0.79, 5.14, 13.59], [1.63, 6.85, 14.11], [4.22, 7.68, 14.71], [0.79, 9.68, 14.71], [-1.8, 3.42, 15.54], [0.62, 11.99, 15.58], [1.8, 7.73, 16.42], [-1.63, 5.73, 16.42], [-0.79, 1.71, 17.01], [1.63, 10.27, 17.54], [-0.62, 4.26, 18.13], [-4.05, 6.26, 18.13], [3.04, 6.85, 18.97], [0.62, 8.56, 19.01], [-3.04, 4.3, 19.84], [3.21, 9.15, 19.84], [-0.79, 5.14, 20.44], [1.63, 6.85, 20.96], [4.22, 7.68, 21.56], [0.79, 9.68, 21.56], [-1.8, 3.42, 22.39], [0.62, 11.99, 22.43], [1.8, 7.73, 23.27], [-1.63, 5.73, 23.27], [-0.79, 1.71, 23.86], [1.63, 10.27, 24.39], [-0.62, 4.26, 24.98], [-4.05, 6.26, 24.98], [3.06, 6.84, 25.79], [0.63, 8.58, 25.87], [1.76, 11.17, 26.65], [3.19, 9.19, 26.69], [-0.8, 5.12, 27.35], [1.61, 6.78, 27.71], [-0.61, 0.92, 28.36], [0.77, 9.81, 28.54], [-1.83, 3.51, 29.22], [0.65, 12.17, 29.24], [1.88, 7.74, 29.9], [-1.62, 5.74, 30.17], [-0.88, 1.84, 30.58], [-1.91, 6.78, 53.2], [-2.06, 3.52, 53.14], [-0.71, 1.99, 52.96], [-1.34, 10.17, 53.15], [-0.71, 12.01, 52.8], [-0.61, 5.19, 52.8], [-4.74, 6.99, 53.07], [-0.61, 8.35, 52.61], [0.82, 6.8, 52.66], [0.66, 3.52, 52.65], [-3.1, 6.69, 51.41], [2.8, 5.37, 51.15], [3.33, 8.46, 51.06], [0.61, 11.76, 51.16], [2.14, 10.31, 51.02], [1.99, 3.45, 51.05], [0.59, 8.93, 50.84], [-1.52, 5.24, 50.83], [-2.04, 8.4, 50.9], [1.7, 7.08, 50.73], [0.59, 3.39, 49.47], [-4.03, 7.02, 49.41], [-0.59, 12.22, 49.38], [0.25, 6.74, 49.18], [-0.68, 1.73, 49.09], [-0.69, 8.61, 49.12], [-1.62, 10.47, 49.08], [-0.75, 4.96, 48.85], [-2.15, 3.32, 48.87], [2.89, 6.91, 48.79], [1.76, 3.25, 47.52], [0.66, 8.83, 47.4], [0.16, 11.94, 47.38], [-1.94, 8.29, 47.38], [-3.48, 6.89, 47.25], [1.47, 6.89, 47.25], [-1.94, 5.48, 47.11], [0.16, 1.83, 47.11], [0.67, 4.95, 47.09], [1.76, 10.51, 46.97], [2.89, 6.82, 45.7], [-2.14, 10.44, 45.61], [-0.74, 8.8, 45.63], [-1.61, 3.31, 45.42], [-0.68, 5.17, 45.36], [-0.67, 12.02, 45.36], [0.26, 7.04, 45.3], [-0.61, 1.54, 45.1], [-4.05, 6.75, 45.11], [0.6, 10.37, 45.03], [1.73, 6.68, 43.75], [-2.02, 5.4, 43.63], [-1.51, 8.52, 43.61], [0.59, 4.86, 43.61], [2.13, 3.46, 43.48], [2.02, 10.31, 43.47], [0.58, 2.06, 43.34], [3.33, 5.25, 43.34], [2.83, 8.36, 43.32], [-3.11, 7.09, 43.2], [0.6, 10.25, 41.92], [0.79, 7.02, 41.84], [-0.6, 5.37, 41.85], [-4.58, 6.73, 41.65], [-0.67, 8.6, 41.59], [-0.68, 1.75, 41.59], [-1.62, 3.61, 41.53], [-0.75, 11.82, 41.32], [-2.14, 10.17, 41.34], [-1.95, 6.94, 41.26], [1.76, 10.1, 39.98], [0.66, 1.98, 39.86], [0.16, 5.09, 39.84], [2.91, 8.29, 39.84], [1.36, 6.89, 39.7], [-3.37, 6.89, 39.71], [2.9, 5.48, 39.57], [0.16, 8.68, 39.57], [0.67, 11.8, 39.55], [1.76, 3.66, 39.43], [-1.95, 6.82, 38.15], [-2.14, 3.59, 38.07], [-0.74, 1.95, 38.08], [-1.61, 10.16, 37.88], [-0.68, 12.02, 37.82], [-0.67, 5.17, 37.82], [-4.58, 7.04, 37.76], [-0.61, 8.39, 37.55], [0.79, 6.75, 37.57], [0.6, 3.52, 37.48], [-3.1, 6.67, 36.22], [2.85, 5.39, 36.1], [3.33, 8.52, 36.09], [0.61, 11.7, 36.1], [2.15, 10.31, 35.9], [2.0, 3.47, 35.92], [0.6, 8.89, 35.79], [-1.49, 5.24, 35.76], [-2.02, 8.37, 35.82], [1.74, 7.07, 35.67], [0.62, 3.42, 34.33], [-4.04, 7.03, 34.32], [-0.55, 12.18, 34.35], [0.29, 6.72, 34.08], [-0.65, 1.76, 34.13], [-0.71, 8.58, 34.11], [-1.63, 10.46, 34.01], [-0.73, 4.93, 33.72], [-2.18, 3.27, 33.71], [2.95, 6.93, 33.78], [1.89, 3.34, 32.29], [0.43, 8.8, 32.15], [0.26, 11.82, 32.44], [-2.03, 8.27, 32.45], [-3.61, 6.79, 32.15], [1.53, 6.82, 32.28], [-1.86, 5.54, 32.06], [0.11, 1.87, 32.09], [0.69, 4.93, 31.87], [1.75, 10.49, 31.73]], "largest_force_eV_per_A": 0.05}, "notes_on_the_results": {"warnings": ["Alone, the slab of RuGe has states deep in its gap, as a face that isn't fully reconstructed does. Its bare levels, the dipole and the work may therefore be far from a real surface's, and so may the line-up where the crystals hardly bond.", "The slab of In₂O₃ carries a field, by which its levels are put 0.22 eV lower at the interface than in its middle. The values are less sure for that.", "In r²SCAN's narrower gaps the two crystals' bands overlap, so charge that passes between them may make the offsets too small."]}, "run_times": ["structure search with the learned potential PET-MAD and D3 (232 atoms): 986 s on 16 vCPUs (AMD EPYC).", "r²SCAN+rVV10 potentials and edges of a bulk crystal in our DFT code, 2 runs (8 to 40 atoms): 8 to 42 s each on 16 vCPUs (AMD EPYC, Intel Xeon).", "HSE06 band edges of a bulk crystal in our DFT code (8 atoms): 30 s on 16 vCPUs (Intel Xeon).", "HSE06 band edges of a bulk crystal in our DFT code (40 atoms): 15 s on 60 vCPUs (AMD EPYC).", "r²SCAN+rVV10 relaxation of a slab in our DFT code, 5 runs (112 to 232 atoms): 58 to 1,420 s each on 16 vCPUs (AMD EPYC, Intel Xeon).", "r²SCAN+rVV10 single point of a slab in our DFT code, 2 runs (232 atoms): 268 to 683 s each on 60 vCPUs (Intel Xeon).", "r²SCAN+rVV10 single point of a slab in our DFT code, 3 runs (112 to 120 atoms): 106 to 134 s each on 16 vCPUs (AMD EPYC, Intel Xeon)."]}